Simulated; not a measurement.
{"material": "amorphous Si₈₀Al₂₀ oxynitride with 7% N", "family": "silicate, aluminate and oxynitride glasses", "design": {"Al": 20, "Mg": 0, "Sr": 0, "La": 0, "Y": 0, "Sc": 0, "Ta": 0, "Ti": 0, "nitrogen": 7}, "nominal_atomic_percent": {"Si": 28.21, "Al": 7.05, "O": 60.2, "N": 4.53}, "method": "One small cell of this glass, which a learned potential quenched from the melt. r²SCAN in the DFT code relaxed the atoms without spin, in a cell whose volume the potential had set, and HSE06 was run on the result. A gap lies between a cell's highest filled and lowest empty levels at Γ, so tail and defect states count. The formation energy is from the elements' crystals and O₂ and N₂ molecules, with no correction. The quench is many orders of magnitude faster than any real melt's, and the glass has no hydrogen or pores, so a deposited film may be denser or lighter. This composition may crystallise, unmix or lose nitrogen when it is really melted.", "check_against_measurements": "None of these values has been checked against measurements.", "atoms_in_the_cell": {"Al": 6, "N": 4, "O": 49, "Si": 23}, "shows_crystalline_order": false, "formation_energy_ev_per_atom": -2.746, "r2scan_gap_ev": 4.215, "hse06_gap_ev": 5.193, "relaxation": {"converged": true, "steps": 4, "energy_change_ev": -0.078, "largest_force_left_ev_per_angstrom": 0.04}, "structure_from_the_learned_potential": {"cubic_cell_side_angstrom": 10.53, "positions_angstrom": {"Al": [[2.934, 5.751, 2.33], [5.497, 1.317, 8.487], [6.177, 8.953, 8.043], [7.306, 0.682, 6.104], [7.854, 8.117, 3.511], [0.203, 1.671, 9.223]], "N": [[3.55, 7.816, 9.493], [3.101, 5.057, 8.752], [4.585, 4.682, 2.468], [4.996, 4.394, 7.31]], "O": [[3.251, 1.297, 1.215], [10.331, 1.09, 3.116], [1.262, 2.237, 8.066], [4.284, 2.402, 8.959], [3.854, 8.635, 5.159], [2.501, 8.937, 7.315], [9.546, 0.229, 9.034], [1.202, 7.913, 5.297], [10.31, 4.015, 6.744], [2.047, 9.52, 1.509], [5.996, 10.322, 5.443], [7.681, 4.425, 6.462], [0.743, 1.141, 0.433], [10.444, 3.279, 1.61], [8.673, 1.296, 5.257], [5.266, 6.599, 0.822], [5.853, 8.0, 6.674], [2.498, 5.901, 0.657], [2.397, 3.899, 6.324], [9.532, 6.441, 5.925], [3.488, 2.389, 3.738], [7.664, 9.921, 7.535], [3.906, 10.23, 3.174], [9.119, 5.696, 8.311], [8.755, 1.127, 0.987], [5.496, 2.013, 2.58], [6.259, 8.132, 4.052], [8.025, 7.511, 1.957], [9.229, 8.513, 4.419], [3.104, 6.432, 6.346], [7.24, 5.014, 1.464], [6.403, 2.045, 6.967], [3.193, 7.466, 2.792], [9.416, 6.136, 0.246], [5.414, 4.302, 10.265], [9.923, 3.453, 4.102], [6.251, 8.278, 9.601], [0.74, 1.862, 5.562], [5.747, 3.59, 4.815], [0.95, 6.772, 9.171], [9.506, 5.52, 2.725], [9.194, 8.179, 9.135], [6.871, 1.082, 9.531], [4.761, 10.134, 8.304], [1.543, 4.913, 3.056], [4.611, 9.048, 1.075], [9.25, 2.58, 9.464], [10.022, 9.015, 6.851], [2.43, 10.395, 9.54]], "Si": [[2.488, 6.376, 9.676], [3.446, 8.936, 2.237], [2.194, 0.279, 0.559], [9.851, 6.679, 9.345], [6.222, 3.67, 6.375], [4.863, 3.321, 3.458], [4.983, 7.907, 10.5], [3.284, 9.301, 8.664], [10.007, 1.885, 4.545], [8.368, 1.336, 9.938], [9.138, 5.114, 6.812], [9.153, 9.415, 8.127], [2.667, 7.963, 6.002], [10.148, 1.697, 1.629], [8.512, 6.041, 1.562], [5.472, 8.784, 5.292], [0.064, 4.336, 2.889], [1.069, 3.023, 6.671], [4.474, 4.008, 8.98], [3.364, 5.003, 7.045], [4.031, 1.241, 2.671], [5.632, 5.076, 1.167], [10.137, 7.933, 5.601]]}}, "structure_relaxed_by_dft": {"cubic_cell_side_angstrom": 10.53, "positions_angstrom": {"Al": [[2.921, 5.759, 2.334], [5.489, 1.325, 8.502], [6.18, 8.936, 8.065], [7.305, 0.678, 6.097], [7.846, 8.069, 3.511], [0.221, 1.671, 9.196]], "N": [[3.562, 7.829, 9.497], [3.104, 5.064, 8.756], [4.57, 4.682, 2.466], [4.999, 4.39, 7.312]], "O": [[3.242, 1.309, 1.223], [10.324, 1.088, 3.116], [1.288, 2.246, 8.051], [4.291, 2.42, 8.982], [3.871, 8.631, 5.178], [2.492, 8.945, 7.316], [9.542, 0.235, 9.004], [1.21, 7.898, 5.291], [10.324, 4.005, 6.742], [2.038, 9.509, 1.48], [6.014, 10.296, 5.448], [7.694, 4.398, 6.442], [0.75, 1.141, 0.417], [10.447, 3.272, 1.621], [8.689, 1.287, 5.268], [5.26, 6.623, 0.839], [5.851, 7.979, 6.705], [2.476, 5.916, 0.66], [2.411, 3.914, 6.314], [9.542, 6.423, 5.906], [3.46, 2.414, 3.716], [7.66, 9.905, 7.534], [3.855, 10.243, 3.177], [9.118, 5.684, 8.298], [8.766, 1.124, 0.977], [5.481, 1.998, 2.589], [6.262, 8.1, 4.073], [8.009, 7.502, 1.943], [9.222, 8.498, 4.408], [3.109, 6.445, 6.364], [7.233, 5.01, 1.448], [6.404, 2.037, 6.975], [3.172, 7.478, 2.798], [9.422, 6.122, 0.231], [5.407, 4.323, 10.274], [9.916, 3.452, 4.102], [6.269, 8.318, 9.645], [0.757, 1.863, 5.553], [5.732, 3.57, 4.81], [0.948, 6.769, 9.158], [9.493, 5.517, 2.714], [9.193, 8.172, 9.125], [6.884, 1.103, 9.542], [4.771, 10.139, 8.313], [1.535, 4.915, 3.072], [4.6, 9.071, 1.097], [9.282, 2.589, 9.462], [10.018, 9.007, 6.832], [2.439, 10.416, 9.527]], "Si": [[2.485, 6.387, 9.683], [3.421, 8.941, 2.242], [2.206, 0.279, 0.556], [9.855, 6.672, 9.334], [6.217, 3.667, 6.363], [4.85, 3.317, 3.442], [4.985, 7.935, 10.529], [3.287, 9.302, 8.663], [10.011, 1.892, 4.548], [8.381, 1.352, 9.936], [9.144, 5.099, 6.799], [9.151, 9.407, 8.112], [2.67, 7.965, 6.009], [10.153, 1.695, 1.629], [8.503, 6.031, 1.546], [5.49, 8.755, 5.324], [0.059, 4.342, 2.897], [1.093, 3.029, 6.653], [4.482, 4.028, 8.989], [3.371, 5.014, 7.053], [4.009, 1.245, 2.684], [5.621, 5.097, 1.174], [10.142, 7.917, 5.587]]}}, "run_times": ["a learned potential's quench at 7 K/ps in LAMMPS, 4 melts to a run, 4 runs (397 to 400 atoms): 3,677 to 3,859 s each on 4 vCPUs (AMD EPYC).", "a learned potential's quench of 6 small cells in LAMMPS (82 atoms): 475 s on 4 vCPUs (AMD EPYC).", "r²SCAN relaxation, 6 runs (77 to 82 atoms): 20 to 56 s each on 16 vCPUs (AMD EPYC, Intel Xeon).", "r²SCAN single point, 6 runs (77 to 82 atoms): 6 to 14 s each on 16 vCPUs (AMD EPYC, Intel Xeon).", "HSE06 single point, 6 runs (77 to 82 atoms): 13 to 30 s each on 16 vCPUs (AMD EPYC, Intel Xeon)."]}